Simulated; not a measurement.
{"formula": "Rb2SeOF4", "space_group": "Cmcm", "property": "orbital make-up of the electronic states", "method": {"name": "r²SCAN, with Löwdin's projections of the states", "program": "our DFT code", "known_error": "In our tests on 61 crystals, our DFT code and VASP agreed within 0.05 eV on a centre and 1 point on a share nine times in ten, but another choice of orbitals often changes a share by 10 to 60% of itself, and typically moves a centre by 0.1 eV, or by 0.3 for an early metal's d and 0.7 for a metal's p."}, "notes": ["Our DFT code projects the states on free atoms' orbitals, made orthogonal by Löwdin's method, and our own script averages over energy, so counts and shares are approximate.", "A shell's centre is the mean energy of the middle 80% of its filled states, over all its element's atoms, and its marks are the means around their 10% and 90% points. Its count includes its share of the bonds, so a formally empty shell has one too.", "What a shell has below the lowest energy that is counted, as in the 2s bands of N, O and F, is left out, so its count can be short.", "Energies are from the valence-band top, and states are counted down to −12 eV, or −17 for Rb 4p. A shell may have gaps between its marks, so its centre is a mean and needn't be a level. Weight in a distant band can pull a mark far out, and the centre too.", "The shares of the highest filled and the lowest empty state are means over any states that are degenerate with them. Those within 0.3 eV can differ, since a flatter band nearby can outweigh that state.", "The rest of the states lies in shells that aren't named, such as most elements' outer s, or in no orbital, as between the atoms. Most metals' empty p shells aren't projected on, so their neighbours' counts and shares take in part of that weight.", "These states are calculated without spin–orbit coupling, which would split Rb 4p and Se 4p.", "The remaining notes are on the crystal's structure and ground state.", "The gap of a halide in r²SCAN is typically 25 to 35% too narrow, by our tests."], "values": {"filled_shells": {"Rb 4p": {"electrons_per_atom": 6.0, "centre_eV": -7.81, "lower_mark_eV": -8.1, "upper_mark_eV": -7.5}, "Se 4p": {"electrons_per_atom": 2.0, "centre_eV": -4.52, "lower_mark_eV": -6.7, "upper_mark_eV": -0.7}, "O 2p": {"electrons_per_atom": 4.8, "centre_eV": -1.46, "lower_mark_eV": -4.6, "upper_mark_eV": -0.4}, "F 2p": {"electrons_per_atom": 5.6, "centre_eV": -2.34, "lower_mark_eV": -4.7, "upper_mark_eV": -0.9}}, "shares_within_0.3_eV_of_the_valence_band_top_percent": {"F 2p": 63, "Se 4p": 11, "O 2p": 8, "the rest": 17}, "shares_within_0.3_eV_of_the_conduction_band_bottom_percent": {"Se 4p": 57, "F 2p": 21, "O 2p": 9, "the rest": 13}, "shares_of_the_highest_filled_state_percent": {"F 2p": 64, "Se 4p": 12, "O 2p": 7, "the rest": 17}, "shares_of_the_lowest_empty_state_percent": {"Se 4p": 56, "F 2p": 20, "O 2p": 9, "the rest": 15}}, "structure": {"cell": {"a": 6.222, "b": 13.742, "c": 6.782}, "sites": [["Rb", "4c", 0, 0.0468, 0.25], ["Rb", "4c", 0, 0.7393, 0.25], ["Se", "4c", 0, 0.3823, 0.25], ["O", "4c", 0, 0.2651, 0.25], ["F", "16h", 0.23, 0.388, 0.0462]], "relaxed_in": "r²SCAN", "starting_structure": "a guess, made by putting other elements into another crystal's structure, and relaxing or resizing it with learned potentials"}, "ground_state": {"method": "r²SCAN", "program": "our DFT code", "energy_above_hull_meV_per_atom": 0, "magnetic_order": "none"}, "notes_on_the_results": {"notes": ["The highest energy at which Rb 4p holds most of the states is −7.56 eV, and the next band begins 2.25 eV above that."]}, "run_times": {"this_property": ["Our DFT code, r²SCAN single point with density of states (16 atoms, 100 k-points, 800-point k-mesh for the density of states): 37 s on 16 vCPUs (Intel Xeon)."]}}